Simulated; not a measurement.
{"material": "Fm-3m GeTe(100) on Imma Zn₂SnO₄(001) [spinel (100)]", "family": "junctions of semiconductors and insulators", "design": {"substrate": "Zn2SnO4", "film": "GeTe Fm-3m", "fit": 1}, "method": "One abrupt interface between two stoichiometric slabs in vacuum, at 0 K, with the film strained to the substrate. Indices are on the axes of each space group's standard setting. Each crystal was relaxed beforehand in r²SCAN+rVV10 in VASP. The learned potential PET-MAD ranked its faces and endings, and with D3 chose the arrangement, and but for magnetic metals and some other magnets set the film's thinning and inner displacements and each slab's far face, which DFT holds as they are. r²SCAN+rVV10 in our DFT code (PAW, 480 eV, dipole correction) relaxed up to 6 Å on each side of the interface, and the same atoms of each slab alone, for up to three pairs of endings. The values are those of the pair with the highest work of separation less the cost of its two cuts, which is the potential's less what the bare slabs gain in DFT. Band edges are those of the unstrained bulk crystals in HSE06, plus any spin–orbit shift from r²SCAN in VASP, lined up by the atoms' potentials in each slab's middle, and followed to the interface along any field there.", "check_against_measurements": {"summary": "The valence offsets were compared with published measurements on 103 pairs, whatever face was measured, and the conduction offsets on 40, many of them derived from measured gaps. They were 0.91 and 0.93 eV off (root mean square). Half of the valence offsets were within 0.38 eV, but 19 missed by over 1 eV, and the worst by 3.9 eV. Sorted afterwards, those with a face that is said to be made neutral by a partly filled plane, or with a warning of a field, did no better than predicting no change, and those with a gap of over 6 eV were about 1.2 eV off. The work and the dipole are unchecked. About a fifth of the library was added after this comparison: most of its magnets, ordered alloys and semimetals, every crystal of over 24 atoms, and those with Pr, Nd or a noble gas.", "properties": {"valence offset": {"bar": "missed, with a mean error in a change of 0.92 eV, against a bar of 0.35 and 1.76 for predicting no change", "least_change_taken_as_resolved": "0.95 eV"}, "conduction offset": {"bar": "missed, with a mean error in a change of 0.70 eV, against a bar of 0.35 and 1.42 for predicting no change", "least_change_taken_as_resolved": "0.95 eV"}}}, "known_limit": "Our DFT code often warns that a k-mesh, which is shifted off Γ, lacks the crystal's symmetry. For 107 bulk crystals with that warning, the HSE06 gaps were within 0.1 eV of VASP's. Its effect on the slabs is untested.", "warnings": ["Spin–orbit coupling may close or invert GeTe's gap, which these edges don't allow for, so they may be out by a few tenths of an eV.", "Zn₂SnO₄ is a small ordered cell, which stands for a crystal whose mixed atoms are usually disordered. Its gap and band edges may differ from a random one's by a few tenths of an eV.", "Nothing tests how far the two crystals would react in time, or whether this interface could be grown. Other faces, endings or oxygen contents can give very different values."], "caution": "Some of these results are doubtful; see the notes after them.", "substrate": {"formula": "Zn2SnO4", "space_group": "Imma", "lattice_lengths_A": [5.984, 6.236, 8.66], "face": "(001)", "cells_in_the_ending": 1, "outer_planes_before_relaxing": "Zn, Zn₂O₄ at 0.9 Å, Zn at 1.9 Å", "on_the_relaxed_bare_face": "each element's outermost atom lies at a depth of 0.0 Å for Zn, 0.0 Å for O and 2.4 Å for Sn", "hse06_gap_eV": 2.82, "r2scan_rvv10_gap_without_spin_orbit_coupling_eV": 1.53, "spin_orbit_coupling_included": true, "bare_ionisation_energy_eV": 6.91, "bare_electron_affinity_eV": 4.1}, "film": {"formula": "GeTe", "space_group": "Fm-3m", "lattice_lengths_A": [5.945, 5.945, 5.945], "face": "(100)", "cells_in_the_ending": 1, "outer_planes_before_relaxing": "GeTe, GeTe at 3.0 Å", "on_the_relaxed_bare_face": "each element's outermost atom lies at a depth of 0.0 Å for Te and 0.2 Å for Ge", "note": "The lattice lengths are the unstrained crystal's, and the bare levels the strained film's.", "hse06_gap_eV": 0.28, "r2scan_rvv10_gap_without_spin_orbit_coupling_eV": 0.12, "spin_orbit_coupling_included": true, "bare_ionisation_energy_eV": 4.4, "bare_electron_affinity_eV": 4.12}, "fit": "2 cells of GeTe(100) on 1 of Zn₂SnO₄(001), with [010] along [100], in 37.3 Å² and 116 atoms; the film is strained by +4.9% and +0.7% in the plane and −0.1% along its normal", "values": {"valence_offset_eV": 2.7, "conduction_offset_eV": 0.16, "work_of_separation_J_per_m2": 1.26, "shortest_distance_across_A": 1.84, "interface_dipole_eV": 0.19, "alignment": "staggered (type II), with the lower conduction edge in Zn₂SnO₄ and the higher valence edge in GeTe"}, "standard_errors": {"valence_offset_eV": 0.2, "conduction_offset_eV": 0.2, "interface_dipole_eV": 0.2}, "definitions": {"valence_offset_eV": "The film's valence edge less the substrate's.", "conduction_offset_eV": "The film's conduction edge less the substrate's.", "work_of_separation_J_per_m2": "The energy to part the interface into two relaxed slabs, with the film still strained.", "shortest_distance_across_A": "The shortest distance between an atom of the substrate and one of the film.", "interface_dipole_eV": "How far joining raises the film's levels against the substrate's, from where a common vacuum level puts them.", "standard_errors": "Rough allowances for tied endings, a field in a slab, charge in r²SCAN's bands or a semimetal's gap on the k-mesh. They aren't statistical, and leave out the method's own error."}, "search": ["the learned potential PET-MAD, with D3's dispersion, relaxed 32 placings of 2 pairs of endings, and has a work of separation of 1.22 J/m² for this one", "Zn₂SnO₄ ends, before relaxing and in one cell of its face, in Zn, Zn₂O₄ at 0.9 Å, Zn at 1.9 Å", "GeTe ends, before relaxing and in one cell of its face, in GeTe, GeTe at 3.0 Å", "Zn₂SnO₄'s indices are on its ordered cell's axes, and its (001) is the (100) face of its parent spinel"], "other_endings": ["in the same DFT with Zn₂SnO₄ ending in Sn₂O₄, Zn at 1.2 Å, Zn₂O₄ at 2.2 Å, which ranks 0.25 J/m² behind: valence offset +2.53 eV, conduction offset −0.01 eV, dipole +0.16 eV and work of separation 1.01 J/m², with a bare ionisation energy of 6.77 eV for Zn₂SnO₄ and Ge–O nearest across (its joined cell's furthest atom, of Ge, moved 1.78 Å; less sure, for charge in r²SCAN's own bands and a rearranged joined cell)"], "bonding": "shortest distance across 1.84 Å (Ge–O, the film's atom first); contacts within 1.17 times their covalent radii and 0.7 Å of both atoms' shortest: Ge–O 2.7 per nm² at 1.84 Å, Ge–Zn 2.7 per nm² at 2.50 Å, Te–Zn 5.4 per nm² at 2.63–2.95 Å", "structure": {"cell_A": [[5.984, 0.0, 0.0], [0.0, 6.236, 0.0], [0.0, 0.0, 61.44]], "symbols": "O O Sn Sn O O Zn O O Zn Zn O O Zn O O Sn Sn O O Zn O O Zn Zn O O Zn O O Sn Sn O O Zn O O Zn Zn O O Zn O O Sn Sn O O Zn O O Zn Zn O O Zn O O Sn Sn O O Zn O O Zn Zn O O Zn O O Sn Sn O O Zn O O Zn Zn O O Zn Ge Te Ge Te Ge Te Ge Te Ge Te Ge Te Ge Te Ge Te Ge Te Ge Te Ge Te Ge Te Ge Te Ge Te Ge Te Ge Te", "substrate_atoms": 84, "positions_from_the_learned_potential_A": [[4.64, 4.68, 6.85], [1.34, 4.68, 6.85], [5.98, 6.23, 7.06], [5.98, 3.12, 7.06], [1.32, 1.56, 6.91], [4.66, 1.56, 6.91], [2.99, 4.67, 8.03], [5.98, 0.1, 9.06], [5.98, 3.01, 9.06], [1.52, 1.56, 9.06], [4.45, 1.56, 9.05], [2.99, 3.03, 9.18], [2.99, 0.08, 9.18], [5.98, 4.68, 10.09], [1.6, 1.56, 11.22], [4.38, 1.56, 11.23], [2.99, 3.12, 11.23], [2.99, 6.24, 11.23], [4.38, 4.68, 11.27], [1.6, 4.68, 11.27], [0.0, 1.56, 12.45], [2.99, 3.22, 13.27], [2.99, 6.13, 13.27], [4.49, 4.68, 13.4], [1.5, 4.68, 13.4], [0.0, 6.13, 13.52], [0.0, 3.22, 13.52], [2.99, 1.56, 14.34], [4.59, 4.68, 15.56], [1.4, 4.68, 15.56], [0.0, 0.0, 15.56], [0.0, 3.12, 15.56], [1.4, 1.56, 15.57], [4.59, 1.56, 15.57], [2.99, 4.68, 16.78], [0.0, 0.11, 17.6], [0.0, 3.01, 17.6], [1.5, 1.56, 17.73], [4.49, 1.56, 17.73], [2.99, 3.01, 17.85], [2.99, 0.11, 17.85], [0.0, 4.68, 18.67], [1.59, 1.56, 19.89], [4.39, 1.56, 19.89], [2.99, 3.12, 19.89], [2.99, 0.0, 19.89], [4.39, 4.68, 19.9], [1.59, 4.68, 19.9], [0.0, 1.56, 21.11], [2.99, 3.22, 21.93], [2.99, 6.13, 21.93], [4.49, 4.68, 22.06], [1.5, 4.68, 22.06], [0.0, 6.13, 22.18], [0.0, 3.22, 22.18], [2.99, 1.56, 23.0], [4.59, 4.68, 24.22], [1.4, 4.68, 24.22], [0.0, 0.0, 24.22], [0.0, 3.12, 24.22], [1.4, 1.56, 24.23], [4.59, 1.56, 24.23], [2.99, 4.68, 25.44], [0.0, 0.11, 26.27], [0.0, 3.01, 26.26], [1.5, 1.57, 26.36], [4.49, 1.56, 26.37], [3.0, 3.01, 26.51], [2.99, 0.11, 26.5], [0.0, 4.68, 27.3], [1.62, 1.57, 28.54], [4.38, 1.56, 28.56], [3.0, 3.13, 28.54], [2.99, 6.23, 28.53], [4.4, 4.68, 28.56], [1.59, 4.67, 28.54], [0.03, 1.39, 29.72], [2.96, 3.33, 30.6], [2.98, 6.14, 30.58], [4.55, 4.79, 30.71], [1.4, 4.68, 30.7], [0.04, 6.04, 30.81], [5.95, 3.07, 30.92], [3.01, 1.57, 31.54], [1.43, 1.75, 54.44], [1.56, 4.52, 54.59], [1.44, 4.82, 51.79], [1.56, 1.42, 51.7], [1.5, 1.59, 48.56], [1.5, 4.71, 48.56], [1.5, 4.71, 45.59], [1.5, 1.59, 45.59], [1.5, 1.59, 42.62], [1.5, 4.71, 42.62], [1.5, 4.71, 39.65], [1.5, 1.59, 39.65], [1.71, 1.42, 36.76], [1.61, 4.83, 36.48], [1.31, 5.12, 33.7], [1.49, 1.62, 33.69], [4.43, 4.87, 54.44], [4.55, 1.4, 54.59], [4.44, 1.7, 51.79], [4.55, 4.53, 51.7], [4.49, 4.71, 48.56], [4.49, 1.59, 48.56], [4.49, 1.59, 45.59], [4.49, 4.71, 45.59], [4.49, 4.71, 42.62], [4.49, 1.59, 42.62], [4.49, 1.59, 39.65], [4.49, 4.71, 39.65], [4.43, 4.39, 36.51], [4.44, 1.64, 36.65], [5.22, 2.31, 32.42], [4.63, 4.7, 33.68]], "relaxed_positions_A": [[4.64, 4.68, 6.85], [1.34, 4.68, 6.85], [5.98, 6.23, 7.06], [5.98, 3.12, 7.06], [1.32, 1.56, 6.91], [4.66, 1.56, 6.91], [2.99, 4.67, 8.03], [5.98, 0.1, 9.06], [5.98, 3.01, 9.06], [1.52, 1.56, 9.06], [4.45, 1.56, 9.05], [2.99, 3.03, 9.18], [2.99, 0.08, 9.18], [5.98, 4.68, 10.09], [1.6, 1.56, 11.22], [4.38, 1.56, 11.23], [2.99, 3.12, 11.23], [2.99, 6.24, 11.23], [4.38, 4.68, 11.27], [1.6, 4.68, 11.27], [0.0, 1.56, 12.45], [2.99, 3.22, 13.27], [2.99, 6.13, 13.27], [4.49, 4.68, 13.4], [1.5, 4.68, 13.4], [0.0, 6.13, 13.52], [0.0, 3.22, 13.52], [2.99, 1.56, 14.34], [4.59, 4.68, 15.56], [1.4, 4.68, 15.56], [0.0, 0.0, 15.56], [0.0, 3.12, 15.56], [1.4, 1.56, 15.57], [4.59, 1.56, 15.57], [2.99, 4.68, 16.78], [0.0, 0.11, 17.6], [0.0, 3.01, 17.6], [1.5, 1.56, 17.73], [4.49, 1.56, 17.73], [2.99, 3.01, 17.85], [2.99, 0.11, 17.85], [0.0, 4.68, 18.67], [1.59, 1.56, 19.89], [4.39, 1.56, 19.89], [2.99, 3.12, 19.89], [2.99, 0.0, 19.89], [4.39, 4.68, 19.9], [1.59, 4.68, 19.9], [0.0, 1.56, 21.11], [2.99, 3.22, 21.93], [2.99, 6.13, 21.93], [4.49, 4.68, 22.06], [1.5, 4.68, 22.06], [0.0, 6.13, 22.18], [0.0, 3.22, 22.18], [2.99, 1.56, 23.0], [4.59, 4.68, 24.22], [1.4, 4.68, 24.22], [0.0, 0.0, 24.22], [0.0, 3.12, 24.22], [1.4, 1.56, 24.23], [4.59, 1.56, 24.23], [2.99, 4.68, 25.44], [0.0, 0.11, 26.26], [0.0, 3.01, 26.26], [1.5, 1.57, 26.37], [4.49, 1.56, 26.38], [3.0, 3.01, 26.51], [2.99, 0.11, 26.5], [0.0, 4.68, 27.32], [1.61, 1.57, 28.53], [4.38, 1.56, 28.55], [3.0, 3.13, 28.55], [2.98, 6.23, 28.53], [4.39, 4.68, 28.55], [1.59, 4.67, 28.54], [0.03, 1.4, 29.72], [2.95, 3.32, 30.59], [2.99, 6.13, 30.56], [4.56, 4.78, 30.72], [1.41, 4.67, 30.73], [0.05, 6.04, 30.79], [5.95, 3.08, 30.9], [3.02, 1.56, 31.54], [1.45, 1.77, 54.36], [1.57, 4.54, 54.51], [1.46, 4.84, 51.71], [1.57, 1.44, 51.62], [1.51, 1.61, 48.48], [1.51, 4.73, 48.48], [1.51, 4.73, 45.51], [1.51, 1.61, 45.51], [1.51, 1.61, 42.54], [1.51, 4.73, 42.54], [1.51, 4.73, 39.57], [1.51, 1.61, 39.57], [1.69, 1.38, 36.72], [1.56, 4.8, 36.47], [1.27, 5.14, 33.66], [1.51, 1.64, 33.69], [4.44, 4.89, 54.36], [4.56, 1.42, 54.51], [4.45, 1.72, 51.71], [4.57, 4.55, 51.62], [4.5, 4.73, 48.48], [4.5, 1.61, 48.48], [4.5, 1.61, 45.51], [4.5, 4.73, 45.51], [4.5, 4.73, 42.54], [4.5, 1.61, 42.54], [4.5, 1.61, 39.57], [4.5, 4.73, 39.57], [4.42, 4.37, 36.51], [4.48, 1.62, 36.61], [5.23, 2.32, 32.42], [4.59, 4.72, 33.66]], "largest_force_eV_per_A": 0.036}, "notes_on_the_results": {"warnings": ["In the slab of GeTe, the elements' potentials have shifted from the bulk's by amounts that differ by 0.27 eV, and their mean places its edges.", "In r²SCAN's narrower gaps the two crystals' bands overlap, so charge that passes between them may make the offsets too small.", "The joined cell has rearranged, moving an atom of Ge in GeTe by 1.6 Å, and another search could end elsewhere.", "The crystals have begun to react or mix, and the values include that. These atoms have lost at least half of their shortest bonds to their own crystal, and are bonded to the other: 1 Ge of GeTe (from Te to O).", "Alone, the slab of Zn₂SnO₄ has rearranged, moving an atom of Zn by 1.3 Å. Its bare levels are that slab's, and the work is measured against it."]}, "run_times": ["structure search with the learned potential PET-MAD and D3 (116 atoms): 260 s on 16 vCPUs (AMD EPYC).", "r²SCAN+rVV10 potentials and edges of a bulk crystal in our DFT code, 2 runs (2 to 14 atoms): 3 to 10 s each on 16 vCPUs (AMD EPYC).", "HSE06 band edges of a bulk crystal in our DFT code, 2 runs (2 to 14 atoms): 5 to 15 s each on 16 vCPUs (AMD EPYC).", "r²SCAN+rVV10 relaxation of a slab in our DFT code, 5 runs (32 to 116 atoms): 31 to 428 s each on 16 vCPUs (AMD EPYC, Intel Xeon).", "r²SCAN+rVV10 single point of a slab in our DFT code, 5 runs (32 to 116 atoms): 15 to 179 s each on 16 vCPUs (AMD EPYC, Intel Xeon)."]}